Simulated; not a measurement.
{"formula": "NaRa3PdO6", "space_group": "R-3c", "property": "plasma frequency and Fermi velocity", "method": {"name": "r²SCAN", "program": "The DFT code and BoltzTraP2 26.3.1", "known_error": "In our tests on 28 metals, its plasma frequencies missed the measured ones by 13% in the median and were mostly too high, most of all in the magnets Fe and FeSn, at 1.7 and 2.6 times the measured."}, "notes": ["BoltzTraP2 interpolated the bands from 1150 irreducible k-points. The sums over the Fermi surface are at 300 K, without spin–orbit coupling. The plasma frequency is Drude's, unscreened. All electrons are taken to have one mean free path λ, which isn't calculated. Correlations that make electrons heavier are left out.", "These are the figures of the magnetic order that is given, and can change much with that order.", "The remaining notes are on the crystal's structure and ground state.", "Nearly all the compounds of Ra from which the hull is built are copies of like elements' compounds, so a missing competing phase is likelier than usual.", "Without a U, r²SCAN can turn an insulating oxide or halide with moments into a metal.", "r²SCAN can give a metal moments that are too large, or that the real one lacks, and can choose the wrong order."], "caution": "The crystal's structure or ground state is in some doubt; see the notes after the results.", "values": {"plasma_frequency_eV": 0.86, "rms_fermi_velocity_1e5_m_per_s": 0.94, "resistivity_times_mean_free_path_1e-16_ohm_m2": 67.9, "lowest_plasma_frequency_eV": 0.83, "highest_plasma_frequency_eV": 0.88, "resistivity_times_mean_free_path_along_best_axis_1e-16_ohm_m2": 62.9, "resistivity_times_mean_free_path_along_worst_axis_1e-16_ohm_m2": 80.9, "spin_polarisation_of_current_percent": -100}, "structure": {"cell": {"a": 10.347, "c": 12.099}, "sites": [["Na", "6a", 0, 0, 0.25], ["Ra", "18e", 0.3586, 0, 0.25], ["Pd", "6b", 0, 0, 0], ["O", "36f", 0.0166, 0.1651, 0.4007]], "relaxed_in": "r²SCAN", "starting_structure": "a guess, made by putting other elements into another crystal's structure, with its cell estimated from like compounds, by learned potentials and a fit to DFT's volumes"}, "ground_state": {"method": "r²SCAN", "program": "dft", "energy_above_hull_meV_per_atom": 0, "magnetic_order": "ferromagnetic"}, "notes_on_the_results": {"notes": ["The plasma frequency is 0.88 eV in the ab plane and 0.83 along c, with a root mean square of 0.86.", "The resistivity times λ is 62.9 × 10⁻¹⁶ Ω m² in the ab plane and 80.9 along c, with a harmonic mean of 67.9.", "The mean plasma frequency is 0.03 eV for the majority spin and 0.86 eV for the minority spin, which add in squares. In these sums the two spins have 0.00 and 0.55 states per eV and atom. With one relaxation time, the current's spin polarisation is 100%, in favour of the minority spin.", "The remaining notes are on the crystal's structure and ground state.", "The Pd ions lie on a symmetry axis and, by a rough count from the net moment, may have their d level partly filled. Uniform strains that split it led to no clearly lower state, but no run started from a Jahn–Teller distortion that alternates from ion to ion. So r²SCAN could have missed a gap that needs such a distortion, or an order of the orbitals or charges.", "The ground state's Fermi level lies about 0.2 eV below a gap of about 2.1 eV, with 2 holes between them for every 22 atoms."]}, "run_times": {"this_property": ["r²SCAN single point with band energies, 11 runs (22 atoms, 256 k-points, spin-polarised): from 74 s (bands at 85 k-points) to 6.7 min (bands at 462 k-points) on 16 vCPUs (Intel Xeon), summing to 43 min.", "BoltzTraP2, band interpolation and Boltzmann transport, 5 runs (22 atoms, 16 bands): from 4 s (35 irreducible k-points) to 11 s (1,150 irreducible k-points) on 4 vCPUs, summing to 33 s.", "Together these used 12 vCPU-hours."]}}